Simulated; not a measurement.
{"series": "Adsorption of compounds of Ru on amorphous Al₂O₃ with 7.2 F per nm²", "what_changes": "the ligands", "about": "These values are gathered from the members' own records, and the series may have further members that aren't given here. A pair of members is compared in the methods that have both. The methods disagree on it if two put it in opposite orders, each by more than any stated margin, and it's otherwise too close to tell if one is within that margin. Signs are counted likewise. A percentage is null where the mean size is within the margin. Agreement between methods doesn't show that they're right.", "quantities": [{"quantity": "adsorption energy, in eV", "methods_and_checks": ["Plane-wave PAW DFT, with one adsorbate in a periodic slab's cell. A learned potential proposed the poses, r²SCAN+rVV10 relaxed the best, and the other functionals took its lowest structure, which they relaxed again on metals and left as it was elsewhere, so another form may be lower in them. Each value is for the lowest structure found in which the adsorbate stays whole, counted from the clean slab and the free adsorbate, and is negative for binding. A member that reacted in every start, or in effect in its lowest structure, is missing. Reactions weren't searched for and no barrier was calculated, so a member with no remark on a lower product may be only metastable too. Members can also differ in their cell, as each one's coverage shows, and unlike surfaces in their slab's thickness and in how fully they're ended."], "members": [{"member": "RuO4", "note": "0.9 per nm²; O bonded to the surface's Al at 1.98 Å; counted from a metastable form of the clean slab; its class is unchecked against measurements", "r²SCAN+rVV10": -0.94, "rev-vdW-DF2": -0.75, "RPBE-D3": -0.78, "HSE06-D3": -0.91, "ωB97M-V": -0.88}, {"member": "RuCp2", "note": "0.9 per nm²; C partly bonded to the surface's Al at 2.44 Å; counted from a metastable form of the clean slab; its class is unchecked against measurements", "r²SCAN+rVV10": -1.0, "rev-vdW-DF2": -0.88, "RPBE-D3": -0.92, "HSE06-D3": -1.06, "ωB97M-V": -1.03}, {"member": "Ru(EtCp)2", "note": "0.5 per nm²; C bonded to the surface's Al at 2.30 Å; counted from a metastable form of the clean slab; its class is unchecked against measurements", "r²SCAN+rVV10": -1.27, "rev-vdW-DF2": -1.15, "RPBE-D3": -1.22, "HSE06-D3": -1.37, "ωB97M-V": -1.3}], "agreement": {"margin": 0.05, "all methods": {"on_each_member's_sign": {"agree": 3, "disagree": 0}, "on_each_pair's_order": {"agree": 3, "disagree": 0}}, "rev-vdW-DF2 against r²SCAN+rVV10": {"on_each_member's_sign": {"agree": 3, "disagree": 0}, "on_each_pair's_order": {"agree": 3, "disagree": 0}, "mean_difference": 0.143, "mean_absolute_difference_as_percent_of_the_mean_size": 13.4, "mean_absolute_difference_in_changes_between_members_as_percent_of_their_mean_size": 21.2}, "RPBE-D3 against r²SCAN+rVV10": {"on_each_member's_sign": {"agree": 3, "disagree": 0}, "on_each_pair's_order": {"agree": 3, "disagree": 0}, "mean_difference": 0.0967, "mean_absolute_difference_as_percent_of_the_mean_size": 9.0, "mean_absolute_difference_in_changes_between_members_as_percent_of_their_mean_size": 33.3}, "HSE06-D3 against r²SCAN+rVV10": {"on_each_member's_sign": {"agree": 3, "disagree": 0}, "on_each_pair's_order": {"agree": 3, "disagree": 0}, "mean_difference": -0.0433, "mean_absolute_difference_as_percent_of_the_mean_size": 5.9, "mean_absolute_difference_in_changes_between_members_as_percent_of_their_mean_size": 39.4}, "ωB97M-V against r²SCAN+rVV10": {"on_each_member's_sign": {"agree": 3, "disagree": 0}, "on_each_pair's_order": {"agree": 3, "disagree": 0}, "mean_difference": 0.0, "mean_absolute_difference_as_percent_of_the_mean_size": 3.7, "mean_absolute_difference_in_changes_between_members_as_percent_of_their_mean_size": 27.3}}}]}